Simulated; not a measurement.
{"property": "nucleation of a metal on a surface: a small cluster, flat against heaped", "metal": "Zn", "atoms": 3, "substrate": "bare AlN(10-10)", "series": ["Zn clusters on bare AlN(10-10), by the number of atoms", "Clusters of 3 atoms on bare AlN(10-10), by the metal", "Clusters of 3 Zn atoms, by the substrate"], "slab": "The slab was cut from the bulk crystal, with 4 bilayers and a bare, relaxed back. The lowest 2 are held. Its cell has 96 atoms.", "method": "Plane-wave PAW DFT, with a dipole correction, a 2×2 k-mesh and 0.03 eV of Gaussian smearing, from which the energies are extrapolated to none. r²SCAN+rVV10 (cutoff 510 eV) chose the structures. PBEsol (510 eV) and rev-vdW-DF2 (510 eV) relaxed those again wherever they give a value, with no wider search. All are on r²SCAN+rVV10's lattice. In the DFT code each final energy had a search for lower electronic states with collinear spins, which doesn't try every magnetic order. There is no spin–orbit, zero-point or thermal term, and no vibrations were calculated. The free atom is in each method's lowest state, which needn't be the real atom's.", "search": "The learned potentials PET-MAD-S v1.6.0 and PET-OMat-S v1.0.0 (with D3) and a third one relaxed 370 random, grown and altered starts, and any that split or came within 4.3 Å of its periodic image was dropped. r²SCAN+rVV10 at 450 eV on a 1×1 k-mesh shifted off Γ began to relax 17 of their low structures, and went on with 6, of which 3 had the full settings. A potential also chose some of the relaxations' steps, but every structure here ends on DFT's own forces (at most 0.06 eV/Å, or 0.08 in the other relaxed methods).", "definitions": "A cluster is heaped if an atom sits on top of others, or stands over 1.2 Å above one and clearly further from the slab, so an upright one counts. Any other is called flat, and can be tilted, puckered or even three-dimensional. Either may be a saddle. One under which a bond of the slab has parted counts apart, as reacted. Reactions, alloying and defects weren't searched for. But for their difference, the energies are of the lower of flat and heaped, and a positive binding is a gain.", "known_errors": "This method missed our own marks against measurements. In r²SCAN+rVV10, dimers' binding on metals had a median error of 47% (0.09 eV; always guessing the measured median gives 34%), too strong in 6 of 14, with the right sign in 10 of 11 changes over 0.1 eV. Lone atoms' binding, nearly all on metals, had a median error of 26% (0.53 eV; always guessing the measured median gives 15%), too strong in 21 of 26, with the right sign in 48 of 62 changes over 0.1 eV. Whether the flat cluster of six is the lower gave the observed wetting in 50 of 59 pairs, and wrongly said 'wets' in 9 and 'does not wet' in 0, while guessing that metals alone are wetted gets 50. No nitride, silica or passivated face was among these. A search of twice the effort from another seed, on 25 random pairs of this sort, ended over 0.1 eV lower for 8 of 129 structures and as much higher for 1 (by at most 1.2 eV, or 11% of that one's binding against free atoms). It found 6 forms that the first hadn't, and missed 3. With a denser mesh (and a metal one layer thicker) or a wider sheet, the binding per atom of 12 clusters of four against free atoms moved by at most 0.09 eV (2%). Heaped less flat moved by at most 0.11 eV (10% of its mean size), but for one case whose new search missed the lowest heap, by 2.0 eV.", "note": "Its flat form's atoms differ in height by 1.1 Å, so that form isn't a level layer.", "energies_eV": {"heaped less flat, for the whole cluster (positive if flat is lower)": {"r²SCAN+rVV10": 0.37, "PBEsol": 0.29, "rev-vdW-DF2": 0.3}, "binding per atom, against lone adatoms": {"r²SCAN+rVV10": 0.05, "PBEsol": 0.05, "rev-vdW-DF2": 0.03}, "binding of the last atom, against a lone adatom": {"r²SCAN+rVV10": 0.19, "PBEsol": 0.16, "rev-vdW-DF2": 0.12}, "energy per atom over the bulk metal": {"r²SCAN+rVV10": 0.56, "PBEsol": 0.56, "rev-vdW-DF2": 0.33}, "binding per atom, against free atoms": {"r²SCAN+rVV10": 1.13, "PBEsol": 1.02, "rev-vdW-DF2": 0.78}}, "agreement_on_the_sign": {"heaped less flat, for the whole cluster (positive if flat is lower)": "all 3 methods agree", "binding per atom, against lone adatoms": "too close to tell, as a value is within 0.04 eV of zero"}, "structures_in_r²SCAN+rVV10": {"surface_cell_ang": [[10.56, 0.0], [-4.69, 8.77]], "flat": {"shape": "planar", "raised_atoms": 0, "distances_between_neighbours_ang": [2.46, 2.91], "each_atom's_nearest_in_the_slab_ang": ["N 2.19, Al 2.51", "N 1.97", "Al 2.92, N 2.95"], "heights_over_the_clean_slab's_highest_atom_but_H_ang": [1.83, 1.6, 2.75], "largest_move_of_a_slab_atom_but_H_ang": 0.38, "bader_charge_e": -0.04, "atoms'_Hirshfeld_moments_muB": [0.0, 0.0, 0.0], "moment_of_the_cell_muB": 0.0, "highest_filled_and_lowest_empty_level_on_the_mesh_from_the_vacuum_eV": [-4.59, -2.87], "binding_within_the_cluster_lifted_off_and_frozen_eV": 0.1, "binding_of_that_frozen_cluster_to_the_slab_eV": 3.28, "distance_to_its_periodic_image_ang": 5.0, "atoms_from_its_middle_ang": ["Zn -1.14 2.13 -0.23", "Zn 1.20 -2.24 -0.46", "Zn -0.06 0.11 0.69"], "nearest_slab_atoms_ang": ["N 1.78 -3.33 -1.99", "N -0.56 1.06 -2.06", "Al -2.02 3.78 -1.90", "Al 0.28 -0.53 -2.14", "Al 0.13 -3.57 -2.87", "Al 2.89 -2.09 -2.87", "Al -2.23 0.86 -2.86", "Al 0.53 2.33 -2.86", "N -0.75 -1.87 -2.92", "N 1.98 -0.42 -2.92", "N -3.09 2.54 -2.91", "N -0.39 3.99 -2.91"]}, "heaped": {"shape": "planar", "raised_atoms": 1, "distances_between_neighbours_ang": [2.49, 2.49, 3.12], "each_atom's_nearest_in_the_slab_ang": ["N 2.07", "N 2.07", "N 3.91"], "heights_over_the_clean_slab's_highest_atom_but_H_ang": [1.7, 1.7, 3.57], "largest_move_of_a_slab_atom_but_H_ang": 0.24, "bader_charge_e": -0.03, "atoms'_Hirshfeld_moments_muB": [0.0, 0.0, 0.0], "moment_of_the_cell_muB": 0.0, "highest_filled_and_lowest_empty_level_on_the_mesh_from_the_vacuum_eV": [-4.73, -2.91], "binding_within_the_cluster_lifted_off_and_frozen_eV": 0.3, "binding_of_that_frozen_cluster_to_the_slab_eV": 2.71, "distance_to_its_periodic_image_ang": 7.9, "atoms_from_its_middle_ang": ["Zn -1.46 -0.58 -0.62", "Zn 1.29 0.89 -0.62", "Zn 0.17 -0.31 1.25"], "nearest_slab_atoms_ang": ["N 1.86 -0.20 -2.28", "N -0.87 -1.66 -2.28", "Al -2.37 1.19 -2.28", "Al 0.33 2.64 -2.28", "Al 2.96 1.09 -3.12", "Al -2.55 -1.85 -3.12", "Al 0.19 -0.36 -3.15", "N 2.03 2.74 -3.16", "N -3.40 -0.16 -3.16", "N -0.69 1.30 -3.17"]}}, "lone_adatom": {"binding_against_the_free_atom_eV": {"r²SCAN+rVV10": 1.08, "PBEsol": 0.97, "rev-vdW-DF2": 0.75}, "in_r²SCAN+rVV10": {"each_atom's_nearest_in_the_slab_ang": ["N 2.07"], "heights_over_the_clean_slab's_highest_atom_but_H_ang": [1.65], "largest_move_of_a_slab_atom_but_H_ang": 0.24, "bader_charge_e": -0.03, "atoms'_Hirshfeld_moments_muB": [0.0], "moment_of_the_cell_muB": 0.0, "highest_filled_and_lowest_empty_level_on_the_mesh_from_the_vacuum_eV": [-5.11, -2.68]}}, "free_atom's_unpaired_electrons": {"r²SCAN+rVV10": 0.0, "PBEsol": 0.0, "rev-vdW-DF2": 0.0, "HSE06+D3(BJ)": 0.0}, "bulk_metal_cohesive_energy_eV": {"r²SCAN+rVV10": 1.69, "PBEsol": 1.58, "rev-vdW-DF2": 1.1}, "clean_slab_in_r²SCAN+rVV10": {"band_edges_from_the_vacuum_on_a_2x2_mesh_through_Gamma_eV": [-5.83, -2.68]}, "other_runs": "Those of the lone adatom, the clean slab and the other references are in this pair's record of two atoms, and each smaller cluster's in its own.", "run_times": ["relaxations with a learned potential, and not DFT, 4 runs (99 atoms): 1 to 7 s each on one shared H100.", "search for a cluster's structures on the learned potential PET-MAD-S v1.6.0 (99 atoms): 554 s on 8 vCPUs (AMD EPYC).", "search for a cluster's structures on the learned potential PET-OMat-S v1.0.0 (99 atoms): 345 s on 8 vCPUs (Intel Xeon).", "r²SCAN+rVV10 points of a first look at a cluster, in the DFT code, 7 runs (99 atoms): 56 to 126 s each on 8 vCPUs (AMD EPYC, AMD EPYC 9755, Intel Xeon).", "r²SCAN+rVV10 points of a first look at a cluster (first steps chosen on PET-MAD-S v1.6.0, corrected to them), in the DFT code, 3 runs (99 atoms): 79 to 247 s each on 8 vCPUs (AMD EPYC 9755, Intel Xeon).", "r²SCAN+rVV10 points of a first look at a cluster (first steps chosen on PET-OMat-S v1.0.0, corrected to them), in the DFT code, 7 runs (99 atoms): 72 to 190 s each on 8 vCPUs (AMD EPYC, Intel Xeon).", "r²SCAN+rVV10 points that relax a cluster, in the DFT code, 4 runs (99 atoms): 19 to 29 s each on 8 vCPUs (AMD EPYC).", "r²SCAN+rVV10 points that relax a cluster (first steps chosen on PET-OMat-S v1.0.0, corrected to them), in the DFT code (99 atoms): 232 s on 8 vCPUs (Intel Xeon).", "r²SCAN+rVV10 points that relax a cluster (first steps chosen on PET-MAD-S v1.6.0, corrected to them), in the DFT code (99 atoms): 49 s on 8 vCPUs (Intel Xeon).", "r²SCAN+rVV10 points that relax a cluster, with the search for lower states, in the DFT code (99 atoms): 135 s on 16 vCPUs (AMD EPYC).", "r²SCAN+rVV10 points that relax a cluster, with the search for lower states (first steps chosen on PET-OMat-S v1.0.0, corrected to them), in the DFT code (99 atoms): 747 s on 16 vCPUs (Intel Xeon).", "r²SCAN+rVV10 points that relax a cluster, with the search for lower states (first steps chosen on PET-MAD-S v1.6.0, corrected to them), in the DFT code (99 atoms): 160 s on 16 vCPUs (AMD EPYC).", "PBEsol points that relax a cluster, with the search for lower states, in the DFT code (99 atoms): 110 s on 16 vCPUs (Intel Xeon).", "rev-vdW-DF2 points that relax a cluster, with the search for lower states, in the DFT code (99 atoms): 230 s on 16 vCPUs (Intel Xeon).", "r²SCAN+rVV10 single points of a cluster lifted off its slab, with the search for lower states, in the DFT code, 2 runs (3 atoms): 59 s each on 8 vCPUs (Intel Xeon).", "PBEsol points that relax a cluster, with the search for lower states (first steps chosen on PET-MAD-S v1.6.0, corrected to them), in the DFT code (99 atoms): 197 s on 16 vCPUs (Intel Xeon).", "rev-vdW-DF2 points that relax a cluster, with the search for lower states (first steps chosen on PET-MAD-S v1.6.0, corrected to them), in the DFT code (99 atoms): 176 s on 16 vCPUs (Intel Xeon)."]}